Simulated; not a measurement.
{"subject": "Diffusion of Si along the coincidence interface of Cu(111) with N-terminated WC-type TaN(0001)", "series": ["Solutes and the host's own atoms diffusing along the coincidence interface of Cu(111) with N-terminated WC-type TaN(0001), in which the moving element changes", "Diffusion of Si along interfaces of Cu (fcc), in which the liner or cap changes"], "method": "Plane-wave PAW r²SCAN, at a cutoff of 510 eV, with no spin–orbit coupling, zero-point energy, tunnelling or entropy. The periodic cell has 147 sites and one defect, 8.8 Å from its images. Its size is fixed, as are the atoms at its second interface, 14.0 Å away through the Cu and 9.9 Å on the other side. The perfect crystal's cell has 108 sites, and meshes that are about as dense. A learned potential proposed the defect's forms and the hops between them, some of several atoms at once, from 4.5 Å into the Cu, where heights are negative, to 1.0 Å beyond the interface. The guest wasn't tried on the sites of the TaN or inside that, where it may lie lower. An optimiser of ours then relaxed on r²SCAN's forces the forms that might be lowest, and the forms and saddles of the lowest routes, aiming at 0.03 eV/Å, on 6 k-points and with a Gaussian smearing of 0.25 eV. Those runs had no spin. For some lesser hop it found only a path that stays under the route's top, and no saddle. Hops in which atoms pass from site to site in a ring round the cell were left out. Each relaxed hop was traced from end to end, in steps that move no atom by more than about 1 Å, so a short one may have no points but its ends and its top. No frequencies were calculated. Each energy is a single point on 35 k-points, with a search for lower electronic states, extrapolated from a smearing of 0.15 eV. There the program solves a few k-points and interpolates to the rest, and the search's trials take a coarser mesh. The other methods are such single points on r²SCAN's deciding structures, on 35 k-points, scaled to their own volume of Cu: PBEsol (480 eV, lengths × 0.9964) and RPBE (480 eV, lengths × 1.0269). Lengths, charges and moments are r²SCAN's. A route is a chain of hops that carries Si on without end, at least partly along the named direction, and its migration barrier is its highest point over that defect's lowest form. A guest and its vacancy or extra atom travel together, within about half the cell's width, so routes on which they part are left out. Each activation energy counts from the lowest state in its own cell, so where the interface binds the mover it can have a higher one than the crystal and still carry more. An activation energy adds the cost of forming that defect from the lowest state of Si in the same cell, with the host's atoms taken from or given to the perfect crystal.", "known_errors": "In random cases without a gap, a second search, twice as hard and on another potential, changed the easiest direction's value by 0.03 eV on average (2% of the mean value), and by over 0.1 eV in 4 of 32, and the other direction's by 0.02 eV on average (1% of the mean value), and by over 0.1 eV in 3 of 32. In tests, mostly of metals' grain boundaries, a new search in a cell of about twice the area changed the easiest direction's value by 0.15 eV on average (8% of the mean value), and by over 0.1 eV in 7 of 12, and the other direction's by 0.13 eV on average (6% of the mean value), and by over 0.1 eV in 3 of 11. One ordered boundary or interface at 0 K isn't a real one, which is more disordered and has many routes.", "lab_check": "This sort missed its lab check, of activation energies along wires' interfaces. Differences between liners or caps were off by 0.39 eV, or 128% of their measured size. Real liners and caps are often amorphous, and ours are crystals.", "clean_interface": {"method": "r²SCAN", "surface_cells_of_wire_and_partner": [4, 3], "angle_between_their_shortest_lattice_vectors_deg": 30.0, "wire_strain_percent": 0, "partner_principal_strains_percent": [-0.6, -0.6], "wire_thickness_A": 14.0, "partner_thickness_A": 9.9, "wire_atoms_in_a_full_layer": 12, "wire_atoms_added_at_the_interface": 0, "wires_outer_layers": [{"atoms": 12, "spacing_from_the_partners_first_layer_A": 1.65}], "pairs_across_the_interface": {"Cu-N": {"shortest_A": 1.88, "within_2.44_A": {"pairs_per_nm2": 31.6, "mean_A": 2.1}}, "Cu-Ta": {"shortest_A": 2.92, "within_3.62_A": {"pairs_per_nm2": 40.6, "mean_A": 3.34}}}, "work_of_parting_one_layer_within_the_wire_J_m2": 3.32, "found_by": "learned potentials' searches over translations and the number of the wire's atoms, with the lowest forms relaxed in r²SCAN. The orientation and termination were chosen, and the interface was kept sharp."}, "in_the_perfect_crystal": [{"defect": "Si on a site", "searched": {"PET-MAD": {"starts": 5, "forms": 1}, "r²SCAN": {"forms": 1}}, "forms": [{"form": "A", "Si": {"neighbours_A": {"Cu": [2.52, 2.52, 2.52, 2.52, 2.52, 2.52, 2.52, 2.52, 2.52, 2.52, 2.52, 2.52]}, "next_atom_beyond_those_A": 3.6, "Voronoi_volume_A3": 11.3, "from_the_nearest_Cu_site_A": 0.0, "Bader_charge_e": 0.1}, "over_the_lowest_form_eV": {"r²SCAN": 0.0}}], "lowest_form_over_the_lowest_state_of_Si_here_eV": {"r²SCAN": 0.0, "PBEsol": 0.0, "RPBE": 0.0}}, {"defect": "Si in place of Cu, with one Cu vacancy", "searched": {"PET-MAD": {"starts": 20, "forms": 6, "paths": 10}, "r²SCAN": {"forms": 3, "paths": 2}}, "forms": [{"form": "A", "Si": {"neighbours_A": {"Cu": [2.48, 2.48, 2.48, 2.48, 2.51, 2.52, 2.52, 2.52, 2.52, 2.52, 2.53]}, "next_atom_beyond_those_A": 3.58, "Voronoi_volume_A3": 11.9, "from_the_nearest_Cu_site_A": 0.01, "Bader_charge_e": 0.1}, "emptiest_Cu_site_before_it_was_emptied": {"neighbours_A": {"Cu": [2.53, 2.53, 2.53, 2.53, 2.53, 2.53, 2.53, 2.53, 2.53, 2.53, 2.53, 2.53]}, "next_atom_beyond_those_A": 3.58, "Voronoi_volume_A3": 11.4}, "nearest_atom_to_that_site_now_A": 2.47, "Si_to_that_A": 2.52, "over_the_lowest_form_eV": {"r²SCAN": 0.0}}, {"form": "B", "Si": {"neighbours_A": {"Cu": [2.5, 2.5, 2.5, 2.5, 2.51, 2.51, 2.52, 2.52, 2.53, 2.53, 2.53, 2.53]}, "next_atom_beyond_those_A": 3.6, "Voronoi_volume_A3": 11.3, "from_the_nearest_Cu_site_A": 0.03, "Bader_charge_e": 0.09}, "emptiest_Cu_site_before_it_was_emptied": {"neighbours_A": {"Cu": [2.53, 2.53, 2.53, 2.53, 2.53, 2.53, 2.53, 2.53, 2.53, 2.53, 2.53, 2.53]}, "next_atom_beyond_those_A": 3.58, "Voronoi_volume_A3": 11.4}, "nearest_atom_to_that_site_now_A": 2.49, "Si_to_that_A": 3.54, "over_the_lowest_form_eV": {"r²SCAN": 0.04}}], "lowest_form_over_the_lowest_state_of_Si_here_eV": {"r²SCAN": 1.04, "PBEsol": 1.14, "RPBE": 0.91}, "main_hops": [{"hop": 1, "between_forms": ["A", "A"], "atoms_that_move_A": [["Cu", 2.42]], "Cu_at_the_top": {"neighbours_A": {"Si": [2.29], "Cu": [2.33, 2.35, 2.36, 2.67, 2.67, 2.76, 2.76]}, "next_atom_beyond_those_A": 3.26, "Voronoi_volume_A3": 14.3, "Bader_charge_e": 0.02}, "top_over_its_two_ends_eV": {"r²SCAN": [0.68, 0.68]}, "top_over_the_lowest_form_eV": {"r²SCAN": 0.68}}, {"hop": 2, "between_forms": ["A", "A"], "atoms_that_move_A": [["Si", 2.52]], "Si_at_the_top": {"neighbours_A": {"Cu": [2.28, 2.29, 2.29, 2.29, 2.72, 2.72, 2.72, 2.72]}, "next_atom_beyond_those_A": 3.33, "Voronoi_volume_A3": 14.1, "Bader_charge_e": 0.31}, "top_over_its_two_ends_eV": {"r²SCAN": [0.77, 0.77]}, "top_over_the_lowest_form_eV": {"r²SCAN": 0.77}}], "lowest_route_in_any_direction": {"hops_in_a_repeat": 4, "repeat_A": 2.53, "highest_hop": 2, "migration_barrier_eV": {"r²SCAN": 0.77, "PBEsol": 0.73, "RPBE": 0.65}}}, {"defect": "Si as an interstitial, or on a site beside an interstitial Cu atom", "not_calculated": "The learned potential put this defect's forms, and any routes that it found, over 1 eV above another's."}], "at_the_interface": [{"defect": "Si on a site", "searched": {"PET-MAD": {"starts": 20, "forms": 4}, "r²SCAN": {"forms": 1}}, "forms": [{"form": "A", "Si": {"height_A": -0.93, "neighbours_A": {"N": [1.75]}, "next_atom_beyond_those_A": 2.42, "Voronoi_volume_A3": 10.1, "from_the_nearest_Cu_site_A": 0.05, "Bader_charge_e": 0.92}, "over_the_lowest_form_eV": {"r²SCAN": 0.0}}], "lowest_form_over_the_lowest_state_of_Si_here_eV": {"r²SCAN": 0.0, "PBEsol": 0.0, "RPBE": 0.0}}, {"defect": "Si in place of Cu, with one Cu vacancy", "searched": {"PET-MAD": {"starts": 96, "forms": 71, "paths": 160}, "r²SCAN": {"forms": 11, "paths": 10, "further_tops_looked_at": 5}}, "forms": [{"form": "A", "Si": {"height_A": -0.93, "neighbours_A": {"N": [1.74]}, "next_atom_beyond_those_A": 2.39, "Voronoi_volume_A3": 10.6, "from_the_nearest_Cu_site_A": 0.06, "Bader_charge_e": 0.96}, "emptiest_Cu_site_before_it_was_emptied": {"height_A": -0.77, "neighbours_A": {"N": [2.13, 2.14]}, "next_atom_beyond_those_A": 2.48, "Voronoi_volume_A3": 10.9}, "nearest_atom_to_that_site_now_A": 2.16, "Si_to_that_A": 2.62, "over_the_lowest_form_eV": {"r²SCAN": 0.0}}, {"form": "B", "Si": {"height_A": -0.92, "neighbours_A": {"N": [1.74]}, "next_atom_beyond_those_A": 2.4, "Voronoi_volume_A3": 10.2, "from_the_nearest_Cu_site_A": 0.06, "Bader_charge_e": 0.95}, "emptiest_Cu_site_before_it_was_emptied": {"height_A": -0.77, "neighbours_A": {"N": [2.13, 2.14]}, "next_atom_beyond_those_A": 2.48, "Voronoi_volume_A3": 10.9}, "nearest_atom_to_that_site_now_A": 2.16, "Si_to_that_A": 4.38, "over_the_lowest_form_eV": {"r²SCAN": 0.08}}, {"form": "C", "Si": {"height_A": -0.53, "neighbours_A": {"N": [1.79, 1.85]}, "next_atom_beyond_those_A": 2.43, "Voronoi_volume_A3": 10.4, "from_the_nearest_Cu_site_A": 0.26, "Bader_charge_e": 1.57}, "emptiest_Cu_site_before_it_was_emptied": {"height_A": -0.77, "neighbours_A": {"N": [2.13, 2.14]}, "next_atom_beyond_those_A": 2.48, "Voronoi_volume_A3": 10.9}, "nearest_atom_to_that_site_now_A": 2.14, "Si_to_that_A": 2.46, "over_the_lowest_form_eV": {"r²SCAN": 0.24}}, {"form": "D", "Si": {"height_A": -0.53, "neighbours_A": {"N": [1.82, 1.84]}, "next_atom_beyond_those_A": 2.37, "Voronoi_volume_A3": 10.7, "from_the_nearest_Cu_site_A": 0.26, "Bader_charge_e": 1.57}, "emptiest_Cu_site_before_it_was_emptied": {"height_A": -0.77, "neighbours_A": {"N": [2.13, 2.14]}, "next_atom_beyond_those_A": 2.48, "Voronoi_volume_A3": 10.9}, "nearest_atom_to_that_site_now_A": 2.12, "Si_to_that_A": 2.45, "over_the_lowest_form_eV": {"r²SCAN": 0.34}}, {"form": "E", "Si": {"height_A": -0.54, "neighbours_A": {"N": [1.82, 1.85]}, "next_atom_beyond_those_A": 2.38, "Voronoi_volume_A3": 10.8, "from_the_nearest_Cu_site_A": 0.25, "Bader_charge_e": 1.56}, "emptiest_Cu_site_before_it_was_emptied": {"height_A": -0.77, "neighbours_A": {"N": [2.13, 2.14]}, "next_atom_beyond_those_A": 2.48, "Voronoi_volume_A3": 10.9}, "nearest_atom_to_that_site_now_A": 2.12, "Si_to_that_A": 2.47, "over_the_lowest_form_eV": {"r²SCAN": 0.35}}, {"form": "F", "Si": {"height_A": -0.55, "neighbours_A": {"N": [1.83, 1.84]}, "next_atom_beyond_those_A": 2.43, "Voronoi_volume_A3": 10.2, "from_the_nearest_Cu_site_A": 0.22, "Bader_charge_e": 1.52}, "emptiest_Cu_site_before_it_was_emptied": {"height_A": -0.77, "neighbours_A": {"N": [2.13, 2.14]}, "next_atom_beyond_those_A": 2.48, "Voronoi_volume_A3": 10.9}, "nearest_atom_to_that_site_now_A": 2.15, "Si_to_that_A": 4.28, "over_the_lowest_form_eV": {"r²SCAN": 0.56}}], "lowest_form_over_the_lowest_state_of_Si_here_eV": {"r²SCAN": 0.32, "PBEsol": 0.43, "RPBE": 0.19}, "main_hops": [{"hop": 1, "between_forms": ["C", "D"], "atoms_that_move_A": [["Si", 2.36]], "Si_at_the_top": {"height_A": -0.88, "neighbours_A": {"N": [1.73]}, "next_atom_beyond_those_A": 2.25, "Voronoi_volume_A3": 12.8, "Bader_charge_e": 1.2}, "top_over_its_two_ends_eV": {"r²SCAN": [0.54, 0.45]}, "top_over_the_lowest_form_eV": {"r²SCAN": 0.78}}, {"hop": 2, "between_forms": ["one that isn't listed", "E"], "atoms_that_move_A": [["Cu", 2.22]], "Cu_at_the_top": {"height_A": -0.85, "neighbours_A": {"N": [1.9], "Cu": [2.28, 2.34, 2.36]}, "next_atom_beyond_those_A": 2.62, "Voronoi_volume_A3": 13.2, "Bader_charge_e": 0.37}, "top_over_the_lowest_form_eV": {"r²SCAN": 0.83}}, {"hop": 3, "between_forms": ["one that isn't listed", "D"], "atoms_that_move_A": [["Cu", 2.33]], "Cu_at_the_top": {"height_A": -0.96, "neighbours_A": {"N": [1.89]}, "next_atom_beyond_those_A": 2.27, "Voronoi_volume_A3": 13.3, "Bader_charge_e": 0.33}, "top_over_the_lowest_form_eV": {"r²SCAN": 0.86}}, {"hop": 4, "between_forms": ["one that isn't listed", "E"], "atoms_that_move_A": [["Cu", 2.54]], "Cu_at_the_top": {"height_A": -1.03, "neighbours_A": {"N": [1.94], "Si": [2.27], "Cu": [2.29, 2.36, 2.56, 2.57]}, "next_atom_beyond_those_A": 2.97, "Voronoi_volume_A3": 13.4, "Bader_charge_e": 0.25}, "top_over_the_lowest_form_eV": {"r²SCAN": 0.88}}, {"hop": 5, "between_forms": ["F", "E"], "atoms_that_move_A": [["Cu", 2.33]], "Cu_at_the_top": {"height_A": -0.86, "neighbours_A": {"N": [1.9]}, "next_atom_beyond_those_A": 2.3, "Voronoi_volume_A3": 13.2, "Bader_charge_e": 0.36}, "top_over_its_two_ends_eV": {"r²SCAN": [0.34, 0.56]}, "top_over_the_lowest_form_eV": {"r²SCAN": 0.91}}], "lowest_route_along_[-101]": {"hops_in_a_repeat": 16, "repeat_A": {"[-101]": 2.53, "[1-21]": 4.38}, "highest_hop": 5, "migration_barrier_eV": {"r²SCAN": 0.91, "PBEsol": 0.9, "RPBE": 0.81}}, "lowest_route_along_[1-21]": {"hops_in_a_repeat": 16, "repeat_A": {"[-101]": 2.53, "[1-21]": 4.38}, "highest_hop": 5, "migration_barrier_eV": {"r²SCAN": 0.91, "PBEsol": 0.9, "RPBE": 0.81}}}, {"defect": "Si as an interstitial, or on a site beside an interstitial Cu atom", "not_calculated": "The learned potential put this defect's forms, and any routes that it found, over 1 eV above another's."}], "result": {"in the perfect crystal": {"carried_in_r²SCAN_by": "Si in place of Cu, with one Cu vacancy", "activation_energy_eV": {"r²SCAN": 1.81, "PBEsol": 1.87, "RPBE": 1.56}}, "along [-101]": {"carried_in_r²SCAN_by": "Si in place of Cu, with one Cu vacancy", "activation_energy_eV": {"r²SCAN": 1.23, "PBEsol": 1.33, "RPBE": 1.0}}, "along [1-21]": {"carried_in_r²SCAN_by": "Si in place of Cu, with one Cu vacancy", "activation_energy_eV": {"r²SCAN": 1.23, "PBEsol": 1.33, "RPBE": 1.0}}, "segregation_energy_eV_negative_if_bound": {"r²SCAN": -0.49, "PBEsol": -0.52, "RPBE": -0.48}, "easiest_top_over_the_lowest_state_in_the_perfect_crystal_eV": {"r²SCAN": 0.74, "PBEsol": 0.8, "RPBE": 0.52}, "easiest_direction_less_the_perfect_crystal_eV": {"r²SCAN": -0.58, "PBEsol": -0.54, "RPBE": -0.56}, "agreement": "The methods agree on the sign. In r²SCAN, PBEsol and RPBE the activation energy is lower along the interface. They span 0.04 eV, or 7% of the largest.", "with_the_segregation_energy_counted": {"about": "That difference plus the segregation energy is the change in the activation energy of the flux of Si, while it's dilute and in equilibrium with the perfect crystal. A strongly bound one soon fills its sites, and then gains less.", "easiest_direction_less_the_perfect_crystal_eV": {"r²SCAN": -1.08, "PBEsol": -1.06, "RPBE": -1.04}, "agreement": "The methods agree on the sign. In r²SCAN, PBEsol and RPBE that flux has a lower activation energy along the interface. They span 0.04 eV, or 4% of the largest."}, "log10_rates": {"about": "The common logarithm of (kT/h) exp(−E/kT), per second, with that activation energy as E. The prefactor is assumed, and entropies and correlation are left out, so it may be off by a few powers of ten.", "at_100_C": {"easiest direction": {"r²SCAN": -3.7, "PBEsol": -5.1, "RPBE": -0.6, "spread": 4.5}, "perfect crystal": {"r²SCAN": -11.6, "PBEsol": -12.4, "RPBE": -8.2, "spread": 4.2}}, "at_400_C": {"easiest direction": {"r²SCAN": 3.9, "PBEsol": 3.2, "RPBE": 5.7, "spread": 2.5}, "perfect crystal": {"r²SCAN": -0.4, "PBEsol": -0.9, "RPBE": 1.5, "spread": 2.4}}}}, "structures": {"of": "Si in place of Cu, with one Cu vacancy, at the interface, relaxed in r²SCAN", "cell_A": [[7.5849, 4.3791, 0.0], [-7.5849, 4.3791, 0.0], [0.0, 0.0, 23.9352]], "interface_at_z_A": 11.97, "symbols": "Ta Ta Ta N N N Ta Ta Ta N N N Ta Ta Ta N N N Cu Cu Cu Cu Cu Cu Cu Cu Cu Cu Cu Cu N N N Ta Ta Ta N N N Ta Ta Ta N N N N N N Ta Ta Ta N N N Ta Ta Ta N N N N N N Ta Ta Ta N N N Ta Ta Ta N N N Cu Cu Cu Cu Cu Cu Cu Cu Cu Cu Cu Cu Cu Cu Cu Cu Cu Cu Cu Cu Cu Cu Cu Cu Cu Cu Cu Cu Cu Cu Cu Cu Cu Cu Cu Cu Cu Cu Cu Cu Cu Cu Cu Cu Cu Cu Cu Cu Cu Cu Cu Cu Cu Cu Cu Cu Cu Cu Cu Cu Cu Cu Cu Cu Cu Cu Cu Cu Cu Cu Si", "lowest_form_A": [[-1.68, 2.92, 19.83], [3.37, 0.01, 19.83], [0.84, 1.46, 19.83], [1.68, 2.92, 20.98], [1.68, 0.0, 21.09], [-0.84, 1.46, 21.1], [-4.21, 7.3, 19.83], [0.84, 4.39, 19.83], [-1.69, 5.84, 19.83], [-0.84, 7.3, 20.98], [-0.84, 4.38, 21.09], [-3.37, 5.84, 21.1], [0.85, 7.3, 19.83], [5.9, 4.39, 19.83], [3.37, 5.84, 19.83], [4.21, 7.3, 20.98], [4.21, 4.38, 21.09], [1.68, 5.84, 21.1], [1.68, 2.92, 22.86], [2.97, 0.68, 22.65], [0.45, 0.78, 22.65], [-0.9, 2.92, 22.65], [-0.84, 7.3, 22.86], [0.45, 5.06, 22.65], [-2.08, 5.16, 22.65], [-3.43, 7.3, 22.65], [4.21, 7.3, 22.86], [5.5, 5.06, 22.65], [2.98, 5.16, 22.65], [1.63, 7.3, 22.65], [1.68, 2.92, 12.78], [1.66, -0.02, 12.76], [-0.85, 1.47, 12.75], [-1.68, 2.92, 14.01], [3.36, 0.02, 13.96], [0.84, 1.45, 14.01], [1.69, 2.92, 15.49], [1.68, 0.0, 15.5], [-0.84, 1.46, 15.5], [3.37, 2.92, 16.92], [3.37, 0.0, 16.91], [0.84, 1.46, 16.92], [1.68, 2.92, 18.34], [1.69, 0.0, 18.34], [-0.84, 1.46, 18.34], [-0.84, 7.3, 12.88], [-0.85, 4.38, 12.76], [-3.34, 5.85, 12.76], [-4.2, 7.3, 14.01], [0.84, 4.39, 14.02], [-1.68, 5.84, 14.02], [-0.84, 7.3, 15.52], [-0.84, 4.38, 15.5], [-3.37, 5.84, 15.5], [0.84, 7.3, 16.92], [0.84, 4.38, 16.92], [-1.69, 5.84, 16.92], [-0.84, 7.3, 18.34], [-0.84, 4.38, 18.34], [-3.37, 5.84, 18.34], [4.21, 7.3, 12.85], [4.21, 4.39, 12.75], [1.69, 5.84, 12.76], [0.84, 7.3, 14.02], [5.9, 4.38, 14.02], [3.37, 5.83, 14.01], [4.22, 7.3, 15.5], [4.21, 4.38, 15.5], [1.68, 5.84, 15.5], [5.9, 7.3, 16.92], [5.9, 4.38, 16.92], [3.37, 5.84, 16.92], [4.21, 7.3, 18.33], [4.21, 4.38, 18.34], [1.68, 5.84, 18.34], [2.95, 2.17, 0.85], [4.22, 0.02, 0.85], [1.68, 0.01, 0.78], [0.4, 2.2, 0.85], [-0.85, 1.47, 2.92], [-2.1, 3.66, 2.9], [0.42, 3.66, 2.9], [1.68, 1.47, 2.9], [0.41, 0.75, 4.98], [-0.84, 2.94, 4.97], [1.68, 2.94, 4.98], [2.94, 0.76, 4.97], [1.68, 0.04, 7.04], [0.42, 2.21, 7.07], [2.94, 2.22, 7.08], [4.2, 0.03, 7.03], [0.38, 3.68, 9.13], [1.72, 1.47, 9.16], [-0.86, 1.47, 9.15], [-2.12, 3.7, 9.07], [0.49, 0.84, 11.22], [-0.93, 2.95, 11.19], [0.42, 6.56, 0.85], [1.7, 4.4, 0.85], [-0.85, 4.38, 0.78], [-2.13, 6.58, 0.85], [-3.38, 5.85, 2.92], [-4.64, 8.04, 2.9], [-2.12, 8.04, 2.9], [-0.85, 5.84, 2.9], [-2.11, 5.12, 4.97], [-3.38, 7.32, 4.98], [-0.85, 7.32, 4.96], [0.42, 5.13, 4.97], [-0.84, 4.4, 7.02], [-2.11, 6.59, 7.03], [0.42, 6.6, 7.04], [1.68, 4.41, 7.07], [-2.14, 8.04, 9.09], [-0.84, 5.85, 9.09], [-3.36, 5.84, 9.14], [-4.64, 8.08, 9.15], [-0.84, 7.32, 11.0], [0.47, 5.09, 11.2], [-2.14, 5.18, 11.22], [-3.51, 7.22, 11.21], [5.48, 6.55, 0.85], [6.75, 4.4, 0.85], [4.21, 4.38, 0.78], [2.92, 6.58, 0.85], [1.68, 5.85, 2.92], [0.42, 8.04, 2.9], [2.94, 8.05, 2.9], [4.2, 5.84, 2.9], [2.94, 5.12, 4.97], [1.68, 7.32, 4.97], [4.21, 7.32, 4.96], [5.47, 5.12, 4.97], [4.2, 4.4, 7.04], [2.94, 6.58, 7.03], [5.48, 6.59, 7.03], [6.73, 4.4, 7.04], [2.92, 8.06, 9.06], [4.23, 5.86, 9.09], [1.68, 5.91, 9.15], [0.42, 8.09, 9.09], [4.17, 7.39, 10.99], [5.49, 5.06, 11.21], [2.97, 5.21, 11.21], [1.66, 7.42, 11.21], [1.66, 2.95, 11.04]], "top_of_the_easiest_route_A": [[-1.68, 2.92, 19.83], [3.37, 0.01, 19.83], [0.84, 1.46, 19.83], [1.68, 2.92, 20.98], [1.68, 0.0, 21.09], [-0.84, 1.46, 21.1], [-4.21, 7.3, 19.83], [0.84, 4.39, 19.83], [-1.69, 5.84, 19.83], [-0.84, 7.3, 20.98], [-0.84, 4.38, 21.09], [-3.37, 5.84, 21.1], [0.85, 7.3, 19.83], [5.9, 4.39, 19.83], [3.37, 5.84, 19.83], [4.21, 7.3, 20.98], [4.21, 4.38, 21.09], [1.68, 5.84, 21.1], [1.68, 2.92, 22.86], [2.97, 0.68, 22.65], [0.45, 0.78, 22.65], [-0.9, 2.92, 22.65], [-0.84, 7.3, 22.86], [0.45, 5.06, 22.65], [-2.08, 5.16, 22.65], [-3.43, 7.3, 22.65], [4.21, 7.3, 22.86], [5.5, 5.06, 22.65], [2.98, 5.16, 22.65], [1.63, 7.3, 22.65], [1.7, 2.92, 12.85], [1.78, 0.06, 12.68], [-0.83, 1.46, 12.77], [-1.68, 2.93, 14.02], [3.38, -0.02, 14.09], [0.84, 1.47, 14.02], [1.69, 2.93, 15.5], [1.68, 0.01, 15.5], [-0.84, 1.47, 15.5], [3.37, 2.92, 16.92], [3.37, 0.0, 16.93], [0.84, 1.46, 16.92], [1.69, 2.92, 18.34], [1.68, 0.0, 18.34], [-0.84, 1.46, 18.34], [-0.82, 7.3, 12.84], [-0.84, 4.38, 12.75], [-3.46, 5.78, 12.66], [-4.21, 7.32, 14.0], [0.84, 4.39, 14.01], [-1.7, 5.84, 14.01], [-0.84, 7.29, 15.49], [-0.85, 4.39, 15.5], [-3.37, 5.85, 15.5], [0.84, 7.3, 16.92], [0.84, 4.38, 16.92], [-1.68, 5.84, 16.92], [-0.84, 7.3, 18.34], [-0.84, 4.38, 18.34], [-3.37, 5.84, 18.34], [4.21, 7.31, 12.86], [4.25, 4.37, 12.77], [1.67, 5.84, 12.78], [0.86, 7.31, 13.99], [5.91, 4.38, 14.01], [3.37, 5.82, 13.98], [4.22, 7.3, 15.52], [4.21, 4.38, 15.5], [1.68, 5.85, 15.5], [5.9, 7.3, 16.92], [5.9, 4.38, 16.92], [3.37, 5.84, 16.92], [4.21, 7.3, 18.34], [4.21, 4.38, 18.34], [1.69, 5.84, 18.34], [2.95, 2.17, 0.84], [4.22, 0.01, 0.84], [1.68, -0.0, 0.78], [0.39, 2.19, 0.84], [-0.85, 1.45, 2.91], [-2.11, 3.65, 2.89], [0.41, 3.64, 2.88], [1.67, 1.44, 2.89], [0.41, 0.71, 4.96], [-0.85, 2.91, 4.96], [1.67, 2.9, 4.95], [2.94, 0.72, 4.97], [1.69, -0.02, 7.02], [0.4, 2.16, 7.02], [2.94, 2.17, 7.04], [4.19, 0.0, 7.06], [0.41, 3.61, 9.07], [1.68, 1.41, 9.08], [-0.87, 1.43, 9.15], [-2.06, 3.67, 9.03], [1.74, 2.82, 10.99], [0.42, 0.71, 11.16], [-0.82, 2.89, 11.2], [0.42, 6.54, 0.84], [1.7, 4.39, 0.84], [-0.85, 4.38, 0.78], [-2.14, 6.57, 0.84], [-3.38, 5.84, 2.91], [-4.64, 8.02, 2.89], [-2.12, 8.03, 2.89], [-0.86, 5.83, 2.88], [-2.12, 5.1, 4.97], [-3.39, 7.3, 4.97], [-0.86, 7.29, 4.94], [0.41, 5.1, 4.93], [-0.84, 4.37, 6.99], [-2.14, 6.56, 7.04], [0.4, 6.56, 6.97], [1.67, 4.35, 6.98], [-2.14, 8.02, 9.1], [-0.84, 5.82, 9.05], [-3.4, 5.84, 9.23], [-4.65, 8.05, 9.06], [-0.74, 7.31, 10.98], [0.5, 4.98, 11.19], [-1.97, 5.23, 11.18], [-3.42, 7.45, 11.18], [5.48, 6.54, 0.84], [6.75, 4.39, 0.84], [4.21, 4.38, 0.78], [2.92, 6.57, 0.84], [1.68, 5.84, 2.9], [0.42, 8.02, 2.88], [2.94, 8.03, 2.89], [4.2, 5.83, 2.89], [2.94, 5.11, 4.96], [1.68, 7.29, 4.96], [4.21, 7.3, 4.97], [5.46, 5.11, 4.96], [4.2, 4.39, 7.03], [2.94, 6.57, 7.04], [5.47, 6.55, 7.04], [6.72, 4.37, 7.02], [2.9, 8.01, 9.18], [4.17, 5.83, 9.16], [1.62, 5.79, 8.99], [0.42, 8.02, 9.03], [4.38, 7.49, 11.0], [5.45, 5.12, 11.24], [2.34, 6.44, 11.11], [2.97, 0.63, 11.44]]}, "run_times": ["search for forms and paths on the learned potential PET-MAD, 13 runs (107 to 147 atoms): 3 to 3,763 s each on 8 vCPUs (AMD EPYC, Intel Xeon).", "search for forms and paths on the learned potential PET-MAD, 2 runs (146 to 148 atoms): 1,700 to 7,027 s each on 16 vCPUs (AMD EPYC).", "force constants on the learned potential PET-MAD, from which DFT's optimiser starts, 21 runs (146 to 147 atoms): 41 to 101 s each on 8 vCPUs (AMD EPYC, Intel Xeon).", "r²SCAN relaxations of forms, paths and saddles in the DFT code, 8 runs (107 to 147 atoms): 270 to 2,617 s each on 8 vCPUs (AMD EPYC 9755, Intel Xeon 6975P-C).", "r²SCAN single point, with a search for lower electronic states, in the DFT code, 2 runs (147 atoms): 881 to 1,945 s each on 16 vCPUs (AMD EPYC, Intel Xeon 6975P-C).", "PBEsol stresses of the perfect crystal, for its lattice, in the DFT code (1 atoms): 4 s on 16 vCPUs (AMD EPYC).", "PBEsol single point, with a search for lower electronic states, in the DFT code, 9 runs (107 to 147 atoms): 22 to 37 s each on one H100.", "RPBE stresses of the perfect crystal, for its lattice, in the DFT code (1 atoms): 5 s on 16 vCPUs (AMD EPYC).", "RPBE single point, with a search for lower electronic states, in the DFT code, 9 runs (107 to 147 atoms): 24 to 35 s each on one H100.", "r²SCAN relaxations of forms, paths and saddles in the DFT code, in which at least one calculation stopped for want of memory: 984 s on 8 vCPUs (AMD EPYC 9755).", "r²SCAN relaxations of forms, paths and saddles in the DFT code, 24 runs (146 atoms): 11 to 76 s each on one H100.", "r²SCAN single point, with a search for lower electronic states, in the DFT code, 17 runs (107 to 146 atoms): 37 to 75 s each on one H100.", "PBEsol single point, with a search for lower electronic states, in the DFT code (147 atoms): 477 s on 16 vCPUs (AMD EPYC).", "RPBE single point, with a search for lower electronic states, in the DFT code (147 atoms): 590 s on 16 vCPUs (AMD EPYC)."]}